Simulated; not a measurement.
{"material": "P4₂/mnm TiO₂(110) on P4₂/mnm MgF₂(110)", "family": "junctions of semiconductors and insulators", "design": {"substrate": "MgF2", "film": "TiO2", "fit": 1}, "method": "One abrupt interface between two stoichiometric slabs in vacuum, at 0 K, with the film strained to the substrate. Indices are on the axes of each space group's standard setting. Each crystal was relaxed beforehand in r²SCAN+rVV10 in VASP. The learned potential PET-MAD ranked its faces and endings, and with D3 chose the arrangement, and but for magnetic metals and some other magnets set the film's thinning and inner displacements and each slab's far face, which DFT holds as they are. r²SCAN+rVV10 in our DFT code (PAW, 480 eV, dipole correction) relaxed up to 6 Å on each side of the interface, and the same atoms of each slab alone, for up to three pairs of endings. The values are those of the pair with the highest work of separation less the cost of its two cuts, which is the potential's less what the bare slabs gain in DFT. Band edges are those of the unstrained bulk crystals in HSE06, plus any spin–orbit shift from r²SCAN in VASP, lined up by the atoms' potentials in each slab's middle, and followed to the interface along any field there.", "check_against_measurements": {"summary": "The valence offsets were compared with published measurements on 103 pairs, whatever face was measured, and the conduction offsets on 40, many of them derived from measured gaps. They were 0.91 and 0.93 eV off (root mean square). Half of the valence offsets were within 0.38 eV, but 19 missed by over 1 eV, and the worst by 3.9 eV. Sorted afterwards, those with a face that is said to be made neutral by a partly filled plane, or with a warning of a field, did no better than predicting no change, and those with a gap of over 6 eV were about 1.2 eV off. The work and the dipole are unchecked. About a fifth of the library was added after this comparison: most of its magnets, ordered alloys and semimetals, every crystal of over 24 atoms, and those with Pr, Nd or a noble gas.", "properties": {"valence offset": {"bar": "missed, with a mean error in a change of 0.92 eV, against a bar of 0.35 and 1.76 for predicting no change", "least_change_taken_as_resolved": "0.95 eV"}, "conduction offset": {"bar": "missed, with a mean error in a change of 0.70 eV, against a bar of 0.35 and 1.42 for predicting no change", "least_change_taken_as_resolved": "0.95 eV"}}}, "warnings": ["Nothing tests how far the two crystals would react in time, or whether this interface could be grown. Other faces, endings or oxygen contents can give very different values."], "substrate": {"formula": "MgF2", "space_group": "P4_2/mnm", "lattice_lengths_A": [4.586, 4.586, 3.027], "face": "(110)", "cells_in_the_ending": 1, "outer_planes_before_relaxing": "F, Mg₂F₂ at 1.3 Å, F at 2.6 Å", "on_the_relaxed_bare_face": "each element's outermost atom lies at a depth of 0.0 Å for F and 1.1 Å for Mg", "hse06_gap_eV": 9.63, "r2scan_rvv10_gap_without_spin_orbit_coupling_eV": 8.14, "spin_orbit_coupling_included": false, "bare_ionisation_energy_eV": 11.37, "bare_electron_affinity_eV": 1.74}, "film": {"formula": "TiO2", "space_group": "P4_2/mnm", "lattice_lengths_A": [4.587, 4.587, 2.957], "face": "(110)", "cells_in_the_ending": 1, "outer_planes_before_relaxing": "O, Ti₂O₂ at 1.3 Å, O at 2.5 Å", "on_the_relaxed_bare_face": "each element's outermost atom lies at a depth of 0.0 Å for O and 1.0 Å for Ti", "note": "The lattice lengths are the unstrained crystal's, and the bare levels the strained film's.", "hse06_gap_eV": 3.37, "r2scan_rvv10_gap_without_spin_orbit_coupling_eV": 2.21, "spin_orbit_coupling_included": false, "bare_ionisation_energy_eV": 8.03, "bare_electron_affinity_eV": 4.65}, "fit": "1 cell of TiO₂(110) on 1 of MgF₂(110), with [001] along [001], in 19.6 Å² and 72 atoms; the film is strained by +2.3% and +0.0% in the plane and −0.6% along its normal", "values": {"valence_offset_eV": 2.92, "conduction_offset_eV": -3.33, "work_of_separation_J_per_m2": 1.74, "shortest_distance_across_A": 2.03, "interface_dipole_eV": -0.42, "alignment": "straddling (type I), with the lower conduction edge in TiO₂ and the higher valence edge in TiO₂"}, "standard_errors": {}, "definitions": {"valence_offset_eV": "The film's valence edge less the substrate's.", "conduction_offset_eV": "The film's conduction edge less the substrate's.", "work_of_separation_J_per_m2": "The energy to part the interface into two relaxed slabs, with the film still strained.", "shortest_distance_across_A": "The shortest distance between an atom of the substrate and one of the film.", "interface_dipole_eV": "How far joining raises the film's levels against the substrate's, from where a common vacuum level puts them."}, "search": ["the learned potential PET-MAD, with D3's dispersion, relaxed 32 placings, and has a work of separation of 1.81 J/m² for this one", "MgF₂ ends, before relaxing and in one cell of its face, in F, Mg₂F₂ at 1.3 Å, F at 2.6 Å", "TiO₂ ends, before relaxing and in one cell of its face, in O, Ti₂O₂ at 1.3 Å, O at 2.5 Å"], "other_endings": [], "bonding": "shortest distance across 2.03 Å (O–Mg, the film's atom first); contacts within 1.17 times their covalent radii and 0.7 Å of both atoms' shortest: O–Mg 5.1 per nm² at 2.03 Å, Ti–F 5.1 per nm² at 2.07 Å", "structure": {"cell_A": [[3.027, 0.0, 0.0], [0.0, 6.486, 0.0], [0.0, 0.0, 51.2]], "symbols": "F Mg Mg F F F F Mg Mg F F F F Mg Mg F F F F Mg Mg F F F F Mg Mg F F F F Mg Mg F F F O Ti Ti O O O O Ti Ti O O O O Ti Ti O O O O Ti Ti O O O O Ti Ti O O O O Ti Ti O O O", "substrate_atoms": 36, "positions_from_the_learned_potential_A": [[3.02, 0.01, 6.5], [0.0, 3.24, 7.91], [1.51, 0.0, 7.65], [1.52, 2.02, 7.7], [1.52, 4.47, 7.69], [3.02, 6.48, 9.06], [3.03, 3.25, 9.82], [0.0, 0.0, 11.03], [1.51, 3.24, 11.11], [1.51, 5.2, 11.07], [1.51, 1.29, 11.07], [0.0, 3.24, 12.36], [0.0, 0.0, 13.05], [0.0, 3.24, 14.33], [1.51, 0.0, 14.33], [1.51, 1.96, 14.33], [1.51, 4.52, 14.33], [0.0, 0.0, 15.61], [0.0, 3.24, 16.29], [0.0, 0.0, 17.57], [1.51, 3.24, 17.57], [1.51, 5.21, 17.57], [1.51, 1.28, 17.57], [0.0, 3.24, 18.85], [0.0, 0.0, 19.53], [0.0, 3.24, 20.82], [1.51, 6.48, 20.83], [1.51, 1.96, 20.82], [1.51, 4.52, 20.81], [3.03, 6.48, 22.11], [0.0, 3.25, 22.79], [3.02, 6.48, 24.1], [1.52, 3.24, 24.07], [1.51, 5.19, 24.05], [1.51, 1.29, 24.04], [0.0, 3.24, 25.36], [0.02, 3.25, 44.7], [0.02, 0.01, 43.27], [1.55, 3.26, 43.66], [1.53, 1.23, 43.58], [1.53, 5.28, 43.59], [0.01, 3.26, 42.18], [0.01, 0.01, 41.49], [0.03, 3.26, 40.35], [1.52, 0.01, 40.13], [1.52, 4.56, 40.24], [1.52, 1.96, 40.24], [0.01, 0.01, 38.97], [0.01, 3.26, 38.26], [0.01, 0.01, 37.01], [1.52, 3.26, 37.01], [1.52, 1.28, 37.01], [1.52, 5.24, 37.0], [0.01, 3.26, 35.75], [0.01, 0.01, 35.04], [0.01, 3.26, 33.78], [1.52, 0.01, 33.78], [1.52, 4.52, 33.78], [1.52, 1.99, 33.78], [0.01, 0.01, 32.52], [0.01, 3.26, 31.81], [2.98, 0.11, 30.52], [1.51, 3.37, 30.61], [1.52, 1.29, 30.56], [1.54, 5.22, 30.58], [0.0, 3.26, 29.31], [0.03, 6.48, 28.63], [2.93, 3.25, 27.45], [1.39, 0.0, 27.27], [1.52, 4.49, 27.31], [1.52, 1.99, 27.32], [3.02, 0.0, 26.11]], "relaxed_positions_A": [[3.02, 0.01, 6.5], [0.0, 3.24, 7.91], [1.51, 0.0, 7.65], [1.52, 2.02, 7.7], [1.52, 4.47, 7.69], [3.02, 6.48, 9.06], [3.03, 3.25, 9.82], [0.0, 0.0, 11.03], [1.51, 3.24, 11.11], [1.51, 5.2, 11.07], [1.51, 1.29, 11.07], [0.0, 3.24, 12.36], [0.0, 0.0, 13.05], [0.0, 3.24, 14.33], [1.51, 0.0, 14.33], [1.51, 1.96, 14.33], [1.51, 4.52, 14.33], [0.0, 0.0, 15.61], [0.0, 3.24, 16.29], [0.0, 0.0, 17.57], [1.51, 3.24, 17.57], [1.51, 5.21, 17.57], [1.51, 1.28, 17.57], [0.0, 3.24, 18.85], [0.0, 0.0, 19.53], [-0.0, 3.24, 20.82], [1.51, 6.49, 20.83], [1.51, 1.96, 20.82], [1.51, 4.52, 20.82], [3.03, 6.49, 22.11], [-0.0, 3.25, 22.79], [3.02, 6.49, 24.09], [1.51, 3.25, 24.06], [1.51, 5.2, 24.06], [1.51, 1.29, 24.06], [0.0, 3.24, 25.38], [0.02, 3.25, 44.71], [0.02, 0.02, 43.29], [1.55, 3.26, 43.68], [1.53, 1.23, 43.6], [1.53, 5.28, 43.6], [0.01, 3.26, 42.2], [0.01, 0.01, 41.5], [0.03, 3.26, 40.36], [1.52, 0.02, 40.14], [1.52, 4.56, 40.26], [1.52, 1.96, 40.26], [0.01, 0.01, 38.99], [0.01, 3.26, 38.28], [0.01, 0.01, 37.02], [1.52, 3.26, 37.02], [1.52, 1.28, 37.02], [1.52, 5.24, 37.02], [0.01, 3.26, 35.76], [0.01, 0.01, 35.05], [0.01, 3.26, 33.8], [1.52, 0.01, 33.8], [1.52, 4.52, 33.8], [1.52, 2.0, 33.79], [0.01, 0.01, 32.54], [0.01, 3.26, 31.83], [2.99, 0.09, 30.54], [1.52, 3.35, 30.62], [1.52, 1.29, 30.58], [1.53, 5.22, 30.59], [0.0, 3.26, 29.32], [0.03, 6.49, 28.64], [2.95, 3.25, 27.45], [1.42, 0.01, 27.28], [1.51, 4.5, 27.32], [1.52, 2.0, 27.33], [3.02, 0.01, 26.13]], "largest_force_eV_per_A": 0.044}, "run_times": ["structure search with the learned potential PET-MAD and D3 (72 atoms): 114 s on 16 vCPUs (AMD EPYC).", "r²SCAN+rVV10 potentials and edges of a bulk crystal in our DFT code, 2 runs (6 atoms): 3 to 4 s each on 16 vCPUs (AMD EPYC).", "HSE06 band edges of a bulk crystal in our DFT code, 2 runs (6 atoms): 5 to 6 s each on 16 vCPUs (AMD EPYC, Intel Xeon).", "r²SCAN+rVV10 relaxation of a slab in our DFT code, 3 runs (36 to 72 atoms): 28 to 159 s each on 16 vCPUs (AMD EPYC, Intel Xeon).", "r²SCAN+rVV10 single point of a slab in our DFT code, 3 runs (36 to 72 atoms): 14 to 61 s each on 16 vCPUs (AMD EPYC)."]}